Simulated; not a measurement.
{"material": "R-3m YOF(0001) on P-3m1 HfS₂(0001)", "family": "junctions of semiconductors and insulators", "design": {"substrate": "HfS2", "film": "YOF", "fit": 1}, "method": "One abrupt interface between two stoichiometric slabs in vacuum, at 0 K, with the film strained to the substrate. Indices are on the axes of each space group's standard setting. Each crystal was relaxed beforehand in r²SCAN+rVV10 in VASP. The learned potential PET-MAD ranked its faces and endings, and with D3 chose the arrangement, and but for magnetic metals and some other magnets set the film's thinning and inner displacements and each slab's far face, which DFT holds as they are. r²SCAN+rVV10 in our DFT code (PAW, 480 eV, dipole correction) relaxed up to 6 Å on each side of the interface, and the same atoms of each slab alone, for up to three pairs of endings. The values are those of the pair with the highest work of separation less the cost of its two cuts, which is the potential's less what the bare slabs gain in DFT. Band edges are those of the unstrained bulk crystals in HSE06, plus any spin–orbit shift from r²SCAN in VASP, lined up by the atoms' potentials in each slab's middle, and followed to the interface along any field there.", "check_against_measurements": {"summary": "The valence offsets were compared with published measurements on 103 pairs, whatever face was measured, and the conduction offsets on 40, many of them derived from measured gaps. They were 0.91 and 0.93 eV off (root mean square). Half of the valence offsets were within 0.38 eV, but 19 missed by over 1 eV, and the worst by 3.9 eV. Sorted afterwards, those with a face that is said to be made neutral by a partly filled plane, or with a warning of a field, did no better than predicting no change, and those with a gap of over 6 eV were about 1.2 eV off. The work and the dipole are unchecked. About a fifth of the library was added after this comparison: most of its magnets, ordered alloys and semimetals, every crystal of over 24 atoms, and those with Pr, Nd or a noble gas.", "properties": {"valence offset": {"bar": "missed, with a mean error in a change of 0.92 eV, against a bar of 0.35 and 1.76 for predicting no change", "least_change_taken_as_resolved": "0.95 eV"}, "conduction offset": {"bar": "missed, with a mean error in a change of 0.70 eV, against a bar of 0.35 and 1.42 for predicting no change", "least_change_taken_as_resolved": "0.95 eV"}}}, "known_limit": "Our DFT code often warns that a k-mesh, which is shifted off Γ, lacks the crystal's symmetry. For 107 bulk crystals with that warning, the HSE06 gaps were within 0.1 eV of VASP's. Its effect on the slabs is untested.", "warnings": ["Nothing tests how far the two crystals would react in time, or whether this interface could be grown. Other faces, endings or oxygen contents can give very different values."], "substrate": {"formula": "HfS2", "space_group": "P-3m1", "lattice_lengths_A": [3.63, 3.63, 5.885], "face": "(0001)", "cells_in_the_ending": 1, "outer_planes_before_relaxing": "S, Hf at 1.4 Å, S at 2.9 Å", "on_the_relaxed_bare_face": "each element's outermost atom lies at a depth of 0.0 Å for S and 1.4 Å for Hf", "hse06_gap_eV": 1.85, "r2scan_rvv10_gap_without_spin_orbit_coupling_eV": 1.33, "spin_orbit_coupling_included": true, "bare_ionisation_energy_eV": 6.81, "bare_electron_affinity_eV": 4.96}, "film": {"formula": "YOF", "space_group": "R-3m", "lattice_lengths_A": [3.786, 3.786, 18.832], "face": "(0001)", "cells_in_the_ending": 1, "outer_planes_before_relaxing": "F, Y at 1.0 Å, O at 1.6 Å", "on_the_relaxed_bare_face": "each element's outermost atom lies at a depth of 0.0 Å for F, 1.1 Å for Y and 1.8 Å for O", "note": "The lattice lengths are the unstrained crystal's, and the bare levels the strained film's.", "hse06_gap_eV": 6.66, "r2scan_rvv10_gap_without_spin_orbit_coupling_eV": 5.47, "spin_orbit_coupling_included": true, "bare_ionisation_energy_eV": 7.72, "bare_electron_affinity_eV": 1.07}, "fit": "1 cell of YOF(0001) on 1 of HfS₂(0001), with [11-20] along [11-20], in 11.4 Å² and 30 atoms; the film is strained by −4.1% and −4.1% in the plane and +4.4% along its normal", "values": {"valence_offset_eV": -0.53, "conduction_offset_eV": 4.28, "work_of_separation_J_per_m2": 0.33, "shortest_distance_across_A": 3.25, "interface_dipole_eV": 0.39, "alignment": "straddling (type I), with the lower conduction edge in HfS₂ and the higher valence edge in HfS₂"}, "standard_errors": {}, "definitions": {"valence_offset_eV": "The film's valence edge less the substrate's.", "conduction_offset_eV": "The film's conduction edge less the substrate's.", "work_of_separation_J_per_m2": "The energy to part the interface into two relaxed slabs, with the film still strained.", "shortest_distance_across_A": "The shortest distance between an atom of the substrate and one of the film.", "interface_dipole_eV": "How far joining raises the film's levels against the substrate's, from where a common vacuum level puts them."}, "search": ["the learned potential PET-MAD, with D3's dispersion, relaxed 32 placings, and has a work of separation of 0.44 J/m² for this one", "HfS₂ ends, before relaxing and in one cell of its face, in S, Hf at 1.4 Å, S at 2.9 Å", "YOF ends, before relaxing and in one cell of its face, in F, Y at 1.0 Å, O at 1.6 Å"], "other_endings": [], "bonding": "shortest distance across 3.25 Å (F–S, the film's atom first); contacts within 1.17 times their covalent radii and 0.7 Å of both atoms' shortest: none", "structure": {"cell_A": [[3.63, 0.0, 0.0], [-1.815, 3.144, 0.0], [0.0, 0.0, 56.0]], "symbols": "S Hf S S Hf S S Hf S S Hf S F Y O O Y F F Y O O Y F F Y O O Y F", "substrate_atoms": 12, "positions_from_the_learned_potential_A": [[1.81, 1.04, 7.32], [1.81, 3.13, 8.76], [-0.0, 2.09, 10.19], [1.81, 1.05, 13.2], [0.0, 0.0, 14.64], [-0.0, 2.1, 16.08], [1.81, 1.05, 19.09], [0.0, 0.0, 20.53], [-0.0, 2.1, 21.96], [1.8, 1.06, 24.96], [3.62, 0.01, 26.39], [-0.01, 2.11, 27.83], [-0.01, 2.11, 48.68], [3.62, 0.01, 47.53], [1.81, 1.06, 46.9], [3.62, 0.01, 45.2], [1.8, 1.06, 44.58], [-0.01, 2.11, 43.45], [1.81, 1.06, 42.08], [-0.01, 2.11, 40.97], [3.62, 0.01, 40.35], [-0.01, 2.11, 38.63], [3.62, 0.01, 38.01], [1.81, 1.06, 36.9], [3.62, 0.01, 35.49], [1.81, 1.06, 34.37], [-0.01, 2.1, 33.75], [1.81, 1.05, 32.06], [-0.0, 2.1, 31.42], [-0.0, 0.01, 30.31]], "relaxed_positions_A": [[1.81, 1.04, 7.32], [1.81, 3.13, 8.76], [-0.0, 2.09, 10.19], [1.81, 1.05, 13.2], [0.0, 0.0, 14.64], [0.0, 2.1, 16.08], [1.81, 1.05, 19.09], [0.0, 0.0, 20.53], [0.0, 2.1, 21.96], [1.81, 1.06, 24.95], [3.63, 0.01, 26.39], [-0.0, 2.11, 27.82], [-0.01, 2.11, 48.66], [3.62, 0.01, 47.51], [1.81, 1.06, 46.88], [3.62, 0.01, 45.18], [1.8, 1.06, 44.56], [-0.01, 2.1, 43.44], [1.81, 1.06, 42.07], [-0.01, 2.1, 40.96], [3.62, 0.01, 40.34], [-0.01, 2.1, 38.61], [3.62, 0.01, 37.99], [1.81, 1.06, 36.88], [3.62, 0.01, 35.5], [1.81, 1.06, 34.38], [-0.01, 2.11, 33.76], [1.81, 1.06, 32.07], [-0.01, 2.11, 31.44], [-0.01, 0.01, 30.32]], "largest_force_eV_per_A": 0.079}, "notes_on_the_results": {"warnings": ["In the slab of YOF, the elements' potentials have shifted from the bulk's by amounts that differ by 0.42 eV, and their mean places its edges."]}, "run_times": ["structure search with the learned potential PET-MAD and D3 (30 atoms): 62 s on 16 vCPUs (AMD EPYC).", "r²SCAN+rVV10 potentials and edges of a bulk crystal in our DFT code, 2 runs (3 to 6 atoms): 5 to 11 s each on 16 vCPUs (AMD EPYC).", "HSE06 band edges of a bulk crystal in our DFT code, 2 runs (3 to 6 atoms): 8 to 9 s each on 16 vCPUs (AMD EPYC).", "r²SCAN+rVV10 relaxation of a slab in our DFT code, 3 runs (12 to 30 atoms): 11 to 51 s each on 16 vCPUs (AMD EPYC).", "r²SCAN+rVV10 single point of a slab in our DFT code, 3 runs (12 to 30 atoms): 7 to 37 s each on 16 vCPUs (AMD EPYC, Intel Xeon)."]}